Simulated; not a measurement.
{"material": "P6₃/mmc Ti₂AlC(0001) on C2/m AlNbO₄(001)", "family": "metals on semiconductors and insulators", "design": {"substrate": "AlNbO4", "film": "Ti2AlC", "fit": 1}, "method": "One abrupt interface between two stoichiometric slabs in vacuum, at 0 K, with the film strained to the substrate. Indices are on the axes of each space group's standard setting. Each crystal was relaxed beforehand in r²SCAN+rVV10 in VASP. The learned potential PET-MAD ranked its faces and endings, and with D3 chose the arrangement, and but for magnetic metals and some other magnets set the film's thinning and inner displacements and each slab's far face, which DFT holds as they are. r²SCAN+rVV10 in our DFT code (PAW, 480 eV, dipole correction) relaxed up to 6 Å on each side of the interface, and the same atoms of each slab alone, for up to three pairs of endings. The values are those of the pair with the highest work of separation less the cost of its two cuts, which is the potential's less what the bare slabs gain in DFT. Band edges are those of the unstrained bulk crystals in HSE06, plus any spin–orbit shift from r²SCAN in VASP, lined up by the atoms' potentials in each slab's middle, and followed to the interface along any field there.", "check_against_measurements": {"summary": "The barriers were compared with published measurements on 249 pairs, whatever face was measured and with a pair's two barriers related by its measured gap, and were 0.45 eV off for electrons and 0.53 for holes (root mean square), with the largest misses on wide gaps. Their differences between two substrates under one metal beat predicting none, though for electrons only narrowly without the gaps of over 5 eV, but those between two metals on one substrate didn't: they were 0.44 eV off against 0.38, though 70% of those measured at 0.2 eV or more had the right sign. The works were compared with those of 62 pairs, mostly from liquid drops on ceramics or glass and then raised by 28% (the median by which the solid metals' calculated surface energies exceed their liquids' measured surface tensions), and were 0.76 J/m² too high on average, most of all on nitrides, SiC and diamond, and their differences were worse than predicting none (1.04 against 0.54 J/m²). The dipole is unchecked. Where two metals' barriers were calculated to differ by 0.65 eV or more, the measured difference was typically a third of that, so a ranking of metals is the calculation's, and may not hold in real contacts. The 25 electron barriers that were calculated at 0.6 eV or less, with 1.5 eV or more for holes, were 0.5 eV too low on average. About a fifth of the library was added after this comparison: most of its magnets, ordered alloys and semimetals, every crystal of over 24 atoms, and those with Pr, Nd or a noble gas. Eleven electron barriers with those metals, seven of them Cr's, were then 0.77 eV off, or 0.43 without Cr on BN, which was 2.2 eV too low. Three more were stopped unfinished.", "properties": {"electron barrier": {"bar": "missed, with an error in a change of substrate of 0.63 eV, against a bar of 0.40 and 1.31 for predicting no change", "least_change_taken_as_resolved": "0.65 eV"}, "hole barrier": {"bar": "missed, with an error in a change of substrate of 0.80 eV, against a bar of 0.40 and 1.71 for predicting no change", "least_change_taken_as_resolved": "0.8 eV"}}, "failed": {"a barrier's change between two metals on one substrate": "an error of 0.44 eV, against a bar of 0.40 and 0.38 for predicting no change", "work of separation": "an error in a change of 1.04 J/m², against a bar of 0.45 and 0.54 for predicting no change"}}, "known_limit": "Against measurements of liquid metals on crystals with a gap, this method's works of separation did worse than predicting no change. They are those of ideal, clean faces, and can be many times the measured ones, above all on diamond, SiC and nitrides. Our DFT code often warns that a k-mesh, which is shifted off Γ, lacks the crystal's symmetry. For 107 bulk crystals with that warning, the HSE06 gaps were within 0.1 eV of VASP's. Its effect on the slabs is untested.", "warnings": ["Nothing tests how far the two crystals would react in time, or whether this interface could be grown. Other faces, endings or oxygen contents can give very different values."], "caution": "Some of these results are doubtful; see the notes after them.", "substrate": {"formula": "AlNbO4", "space_group": "C2/m", "lattice_lengths_A": [12.107, 3.755, 6.469], "face": "(001)", "cells_in_the_ending": 1, "outer_planes_before_relaxing": "AlO₂, NbO at 0.5 Å, O at 2.1 Å, O at 2.4 Å", "on_the_relaxed_bare_face": "each element's outermost atom lies at a depth of 0.0 Å for O, 0.4 Å for Al and 0.6 Å for Nb", "hse06_gap_eV": 5.12, "r2scan_rvv10_gap_without_spin_orbit_coupling_eV": 4.04, "spin_orbit_coupling_included": true, "bare_ionisation_energy_eV": 8.36, "bare_electron_affinity_eV": 3.25}, "film": {"formula": "Ti2AlC", "space_group": "P6_3/mmc", "lattice_lengths_A": [3.052, 3.052, 13.682], "face": "(0001)", "cells_in_the_ending": 1, "outer_planes_before_relaxing": "Ti, C at 1.1 Å, Ti at 2.3 Å", "on_the_relaxed_bare_face": "each element's outermost atom lies at a depth of 0.0 Å for Ti, 1.1 Å for C and 4.5 Å for Al", "note": "The lattice lengths are the unstrained crystal's, and the bare levels the strained film's.", "bare_work_function_eV": 4.71}, "fit": "8 cells of Ti₂AlC(0001) on 3 of AlNbO₄(001), with [11-20] along [1-10], in 68.2 Å² and 172 atoms; the film is strained by +4.1% and +1.5% in the plane and −1.3% along its normal", "values": {"electron_barrier_eV": 0.33, "hole_barrier_eV": 4.78, "work_of_separation_J_per_m2": 2.28, "shortest_distance_across_A": 2.0, "interface_dipole_eV": 1.13}, "standard_errors": {"electron_barrier_eV": 0.2, "hole_barrier_eV": 0.2, "interface_dipole_eV": 0.2}, "definitions": {"electron_barrier_eV": "The substrate's conduction edge less the Fermi level.", "hole_barrier_eV": "The Fermi level less the substrate's valence edge.", "work_of_separation_J_per_m2": "The energy to part the interface into two relaxed slabs, with the film still strained.", "shortest_distance_across_A": "The shortest distance between an atom of the substrate and one of the film.", "interface_dipole_eV": "How far joining raises the film's levels against the substrate's, from where a common vacuum level puts them.", "standard_errors": "Rough allowances for tied endings, a field in a slab, charge in r²SCAN's bands or a semimetal's gap on the k-mesh. They aren't statistical, and leave out the method's own error."}, "search": ["the learned potential PET-MAD, with D3's dispersion, relaxed 32 placings of 2 pairs of endings, and has a work of separation of 2.61 J/m² for this one", "AlNbO₄ ends, before relaxing and in one cell of its face, in AlO₂, NbO at 0.5 Å, O at 2.1 Å, O at 2.4 Å", "Ti₂AlC ends, before relaxing and in one cell of its face, in Ti, C at 1.1 Å, Ti at 2.3 Å"], "other_endings": ["in the same DFT with Ti₂AlC ending in Al, Ti at 2.3 Å, which ranks 1.32 J/m² behind: electron barrier 0.38 eV, hole barrier 4.73 eV, dipole +0.71 eV and work of separation 0.93 J/m², with a bare work function of 4.35 eV for Ti₂AlC and Al–O nearest across (its joined cell's furthest atom, of O, moved 0.80 Å)"], "bonding": "shortest distance across 2.00 Å (Ti–O, the film's atom first); contacts within 1.17 times their covalent radii and 0.7 Å of both atoms' shortest: Ti–O 16.1 per nm² at 2.00–2.47 Å, Ti–Al 5.9 per nm² at 2.70–2.84 Å, Ti–Nb 1.5 per nm² at 2.85 Å", "structure": {"cell_A": [[1.877, 6.054, 0.0], [-9.387, 6.054, 0.0], [0.0, 0.0, 43.2]], "symbols": "O O Al O Nb O O Nb O Al O O O O Al O Nb O O Nb O Al O O O O Al O Nb O O Nb O Al O O O O Al O Nb O O Nb O Al O O O O Al O Nb O O Nb O Al O O O O Al O Nb O O Nb O Al O O O O Al O Nb O O Nb O Al O O O O Al O Nb O O Nb O Al O O O O Al O Nb O O Nb O Al O O Al Ti C Ti Al Ti C Ti Al Ti C Ti Al Ti C Ti Al Ti C Ti Al Ti C Ti Al Ti C Ti Al Ti C Ti Al Ti C Ti Al Ti C Ti Al Ti C Ti Al Ti C Ti Al Ti C Ti Al Ti C Ti Al Ti C Ti Al Ti C Ti", "substrate_atoms": 108, "positions_from_the_learned_potential_A": [[-3.76, 8.1, 6.58], [-5.63, 10.33, 6.71], [-5.63, 3.84, 6.96], [-5.63, 5.83, 6.83], [-3.76, 6.36, 7.22], [-5.63, 3.74, 8.75], [-3.76, 6.49, 9.01], [-5.64, 3.88, 10.53], [-5.63, 10.46, 10.73], [-3.75, 6.34, 10.86], [-5.63, 6.0, 11.09], [-3.76, 8.17, 11.12], [-5.63, 4.05, 12.81], [-3.75, 6.23, 12.84], [-5.63, 5.88, 13.05], [-5.63, 7.81, 13.22], [-3.75, 8.34, 13.43], [-5.63, 5.72, 14.88], [-3.75, 8.48, 15.22], [-5.63, 5.86, 16.67], [-3.75, 6.39, 16.88], [-3.75, 8.32, 17.04], [-5.63, 7.97, 17.25], [-5.63, 4.1, 17.28], [-5.64, 6.04, 19.03], [-3.75, 8.21, 19.01], [-5.63, 7.87, 19.22], [-5.64, 9.81, 19.36], [-5.63, 4.27, 19.54], [-5.62, 7.79, 21.1], [-5.66, 4.32, 21.36], [-5.65, 7.81, 22.92], [-3.79, 8.46, 23.33], [-5.69, 4.26, 23.12], [-5.68, 9.97, 23.63], [-5.54, 5.97, 23.52], [-7.51, 8.1, 6.58], [0.0, 4.27, 6.71], [-7.51, 9.89, 6.96], [-7.51, 11.88, 6.83], [-7.51, 6.36, 7.22], [-7.51, 9.79, 8.75], [-7.51, 6.49, 9.01], [-7.51, 9.94, 10.53], [-0.0, 4.41, 10.73], [-7.51, 6.34, 10.86], [-7.51, 12.05, 11.09], [-7.51, 8.17, 11.12], [-7.51, 10.1, 12.81], [-7.51, 6.23, 12.84], [-7.51, 11.93, 13.05], [-0.0, 1.76, 13.22], [-7.51, 8.34, 13.43], [-7.51, 11.77, 14.88], [-7.51, 8.48, 15.22], [-7.51, 11.92, 16.67], [-7.51, 6.39, 16.88], [-7.51, 8.32, 17.04], [-0.0, 1.92, 17.25], [-7.51, 10.15, 17.28], [1.87, 6.03, 19.01], [-7.51, 8.21, 19.03], [-0.0, 1.8, 19.21], [0.0, 3.74, 19.42], [-7.51, 10.32, 19.56], [-0.06, 1.62, 21.09], [-7.47, 10.43, 21.39], [-0.06, 1.8, 22.88], [-7.54, 8.33, 23.39], [-7.59, 10.31, 23.12], [-0.08, 3.92, 23.36], [-7.52, 12.02, 23.81], [-1.88, 2.04, 6.58], [-3.75, 4.27, 6.71], [-1.88, 3.84, 6.96], [-1.88, 5.83, 6.83], [-0.0, 6.36, 7.22], [-1.88, 3.74, 8.75], [-0.0, 6.49, 9.01], [-1.88, 3.88, 10.53], [-3.76, 4.41, 10.73], [-0.0, 6.34, 10.86], [-1.88, 6.0, 11.09], [-1.88, 2.11, 11.12], [-1.88, 4.05, 12.81], [-0.0, 6.23, 12.84], [-1.88, 5.88, 13.05], [-1.88, 7.81, 13.22], [-1.88, 2.28, 13.43], [-1.88, 5.72, 14.88], [-1.88, 2.42, 15.22], [-1.88, 5.86, 16.67], [-0.0, 6.39, 16.88], [-1.88, 2.27, 17.04], [-1.88, 7.97, 17.25], [-1.88, 4.1, 17.28], [-1.87, 6.03, 19.01], [-1.88, 2.17, 19.01], [-1.87, 7.87, 19.15], [-3.75, 3.77, 19.36], [-1.88, 4.27, 19.58], [-1.84, 7.77, 20.99], [-1.9, 4.34, 21.41], [-1.86, 7.99, 22.74], [-1.93, 1.88, 23.57], [-1.91, 4.55, 23.18], [-3.65, 3.86, 23.4], [-2.25, 6.27, 23.48], [-0.98, 7.75, 36.62], [-3.23, 3.47, 34.42], [-2.68, 8.26, 33.28], [-0.96, 7.76, 32.15], [-3.22, 3.47, 29.94], [-0.97, 7.73, 27.69], [-2.68, 8.24, 26.5], [-3.21, 3.48, 25.47], [1.13, 5.48, 36.62], [-1.12, 1.2, 34.42], [-0.57, 5.99, 33.28], [1.15, 5.49, 32.15], [-1.11, 1.2, 29.94], [1.15, 5.47, 27.71], [-0.56, 5.94, 26.56], [-1.09, 1.14, 25.48], [-6.14, 9.26, 36.62], [-6.52, 11.03, 34.42], [-7.84, 9.77, 33.28], [-6.12, 9.27, 32.15], [-6.5, 11.04, 29.94], [-6.12, 9.3, 27.72], [-7.83, 9.81, 26.55], [-6.48, 11.1, 25.49], [-4.03, 6.99, 36.62], [-4.4, 8.76, 34.42], [-5.73, 7.5, 33.28], [-4.01, 7.0, 32.15], [-4.39, 8.77, 29.94], [-4.0, 7.02, 27.71], [-5.74, 7.56, 26.61], [-4.43, 8.83, 25.45], [-1.92, 4.72, 36.62], [-2.29, 6.49, 34.42], [-3.62, 5.23, 33.28], [-1.9, 4.73, 32.15], [-2.28, 6.5, 29.94], [-1.91, 4.7, 27.74], [-3.63, 5.23, 26.57], [-2.27, 6.39, 25.5], [0.19, 2.45, 36.62], [-0.18, 4.22, 34.42], [-1.51, 2.96, 33.28], [0.21, 2.46, 32.15], [-0.17, 4.23, 29.94], [0.21, 2.46, 27.73], [-1.52, 2.91, 26.59], [-0.24, 4.14, 25.47], [-7.08, 6.24, 36.62], [-7.45, 8.01, 34.42], [-8.78, 6.75, 33.28], [-7.06, 6.24, 32.15], [-7.44, 8.01, 29.94], [-7.06, 6.26, 27.74], [-8.78, 6.76, 26.62], [-7.48, 8.05, 25.52], [-4.97, 3.97, 36.62], [-5.34, 5.74, 34.42], [-6.67, 4.48, 33.28], [-4.95, 3.97, 32.15], [-5.33, 5.74, 29.94], [-4.94, 3.95, 27.7], [-6.66, 4.52, 26.6], [-5.35, 5.81, 25.53]], "relaxed_positions_A": [[-3.76, 8.1, 6.58], [-5.63, 10.33, 6.71], [-5.63, 3.84, 6.96], [-5.63, 5.83, 6.83], [-3.76, 6.36, 7.22], [-5.63, 3.74, 8.75], [-3.76, 6.49, 9.01], [-5.64, 3.88, 10.53], [-5.63, 10.46, 10.73], [-3.75, 6.34, 10.86], [-5.63, 6.0, 11.09], [-3.76, 8.17, 11.12], [-5.63, 4.05, 12.81], [-3.75, 6.23, 12.84], [-5.63, 5.88, 13.05], [-5.63, 7.81, 13.22], [-3.75, 8.34, 13.43], [-5.63, 5.72, 14.88], [-3.75, 8.48, 15.22], [-5.63, 5.86, 16.67], [-3.75, 6.39, 16.88], [-3.75, 8.32, 17.04], [-5.63, 7.97, 17.25], [-5.63, 4.1, 17.28], [-5.64, 6.03, 18.99], [-3.75, 8.21, 19.0], [-5.63, 7.85, 19.26], [-5.63, 9.8, 19.37], [-5.63, 4.25, 19.55], [-5.59, 7.74, 21.09], [-5.63, 4.32, 21.37], [-5.68, 7.81, 22.94], [-3.78, 8.43, 23.32], [-5.7, 4.23, 23.13], [-5.69, 9.9, 23.61], [-5.71, 5.97, 23.52], [-7.51, 8.1, 6.58], [0.0, 4.27, 6.71], [-7.51, 9.89, 6.96], [-7.51, 11.88, 6.83], [-7.51, 6.36, 7.22], [-7.51, 9.79, 8.75], [-7.51, 6.49, 9.01], [-7.51, 9.94, 10.53], [-0.0, 4.41, 10.73], [-7.51, 6.34, 10.86], [-7.51, 12.05, 11.09], [-7.51, 8.17, 11.12], [-7.51, 10.1, 12.81], [-7.51, 6.23, 12.84], [-7.51, 11.93, 13.05], [0.0, 1.76, 13.22], [-7.51, 8.34, 13.43], [-7.51, 11.77, 14.88], [-7.51, 8.48, 15.22], [-7.51, 11.92, 16.67], [-7.51, 6.39, 16.88], [-7.51, 8.32, 17.04], [0.0, 1.92, 17.25], [-7.51, 10.15, 17.28], [1.88, 6.02, 18.99], [-7.51, 8.21, 19.02], [-0.0, 1.8, 19.25], [0.0, 3.75, 19.41], [-7.5, 10.31, 19.58], [-0.06, 1.65, 21.08], [-7.47, 10.44, 21.4], [-0.1, 1.79, 22.91], [-7.57, 8.32, 23.37], [-7.62, 10.3, 23.15], [-0.11, 3.93, 23.31], [-7.43, 12.05, 23.79], [-1.88, 2.04, 6.58], [-3.75, 4.27, 6.71], [-1.88, 3.84, 6.96], [-1.88, 5.83, 6.83], [-0.0, 6.36, 7.22], [-1.88, 3.74, 8.75], [-0.0, 6.49, 9.01], [-1.88, 3.88, 10.53], [-3.76, 4.41, 10.73], [0.0, 6.34, 10.86], [-1.88, 6.0, 11.09], [-1.88, 2.11, 11.12], [-1.88, 4.05, 12.81], [0.0, 6.23, 12.84], [-1.88, 5.88, 13.05], [-1.88, 7.81, 13.22], [-1.88, 2.28, 13.43], [-1.88, 5.72, 14.88], [-1.88, 2.42, 15.22], [-1.88, 5.86, 16.67], [0.0, 6.39, 16.88], [-1.88, 2.27, 17.04], [-1.88, 7.97, 17.25], [-1.88, 4.1, 17.28], [-1.87, 6.02, 18.97], [-1.87, 2.16, 18.99], [-1.87, 7.86, 19.17], [-3.75, 3.76, 19.34], [-1.88, 4.26, 19.58], [-1.81, 7.74, 20.97], [-1.93, 4.4, 21.4], [-1.89, 8.01, 22.73], [-1.99, 1.85, 23.65], [-1.91, 4.56, 23.19], [-3.67, 3.87, 23.41], [-2.27, 6.28, 23.5], [-0.99, 7.75, 36.64], [-3.23, 3.47, 34.44], [-2.69, 8.26, 33.3], [-0.96, 7.76, 32.17], [-3.22, 3.48, 29.96], [-0.98, 7.74, 27.7], [-2.68, 8.24, 26.49], [-3.2, 3.5, 25.47], [1.13, 5.48, 36.64], [-1.12, 1.2, 34.44], [-0.57, 5.99, 33.3], [1.15, 5.49, 32.17], [-1.11, 1.21, 29.96], [1.13, 5.47, 27.74], [-0.57, 5.94, 26.55], [-1.1, 1.15, 25.5], [-6.15, 9.27, 36.64], [-6.52, 11.04, 34.44], [-7.85, 9.78, 33.3], [-6.13, 9.27, 32.17], [-6.51, 11.04, 29.96], [-6.13, 9.29, 27.73], [-7.86, 9.79, 26.61], [-6.56, 11.07, 25.51], [-4.04, 7.0, 36.64], [-4.41, 8.77, 34.44], [-5.74, 7.51, 33.3], [-4.01, 7.0, 32.17], [-4.4, 8.77, 29.96], [-4.01, 7.02, 27.69], [-5.76, 7.55, 26.6], [-4.45, 8.81, 25.45], [-1.92, 4.73, 36.64], [-2.29, 6.5, 34.44], [-3.62, 5.24, 33.3], [-1.9, 4.73, 32.17], [-2.28, 6.5, 29.96], [-1.91, 4.7, 27.75], [-3.64, 5.23, 26.57], [-2.27, 6.37, 25.5], [0.19, 2.46, 36.64], [-0.18, 4.23, 34.44], [-1.51, 2.97, 33.3], [0.21, 2.46, 32.17], [-0.17, 4.23, 29.96], [0.2, 2.46, 27.75], [-1.53, 2.93, 26.6], [-0.24, 4.13, 25.44], [-7.09, 6.24, 36.64], [-7.46, 8.01, 34.44], [-8.79, 6.75, 33.3], [-7.07, 6.25, 32.17], [-7.45, 8.02, 29.96], [-7.07, 6.26, 27.71], [-8.79, 6.76, 26.62], [-7.53, 8.07, 25.5], [-4.98, 3.97, 36.64], [-5.35, 5.74, 34.44], [-6.68, 4.48, 33.3], [-4.95, 3.98, 32.17], [-5.34, 5.75, 29.96], [-4.96, 3.96, 27.68], [-6.68, 4.51, 26.57], [-5.37, 5.82, 25.51]], "largest_force_eV_per_A": 0.042}, "notes_on_the_results": {"warnings": ["The Fermi level has reached r²SCAN's own conduction band, whose carriers hold it back, so the barriers are less sure. The edges are read just behind the relaxed atoms."]}, "run_times": ["structure search with the learned potential PET-MAD and D3 (172 atoms): 455 s on 16 vCPUs (AMD EPYC).", "r²SCAN+rVV10 potentials and edges of a bulk crystal in our DFT code (12 atoms): 6 s on 16 vCPUs (AMD EPYC).", "HSE06 band edges of a bulk crystal in our DFT code (12 atoms): 10 s on 16 vCPUs (AMD EPYC).", "r²SCAN+rVV10 relaxation of a slab in our DFT code, 5 runs (64 to 172 atoms): 76 to 840 s each on 16 vCPUs (AMD EPYC, Intel Xeon).", "r²SCAN+rVV10 single point of a slab in our DFT code, 5 runs (64 to 172 atoms): 81 to 1,102 s each on 16 vCPUs (Intel Xeon)."]}